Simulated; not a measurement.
{"formula": "FrRbHgF4", "space_group": "I4mm", "property": "effective masses", "method": {"name": "r²SCAN without spin–orbit coupling or phonons, as the bare bands' conductivity masses, averaged over each edge's carriers at 300 K", "program": "The DFT code and BoltzTraP2 26.3.1", "known_error": "In our tests against HSE06 with spin–orbit coupling, r²SCAN's mean masses were 8% off for the electrons of 12 semiconductors and 13% off for the holes of nine, which were mostly too light."}, "notes": ["A carrier's mass is the harmonic mean over directions.", "The distance to the next band is the least at one k-point, among the states within 0.1 eV of the edge.", "Spin–orbit coupling on its heavy atoms can change the masses markedly.", "Values are capped at 50 mₑ. A heavier mass is only rough, and the interpolation's noise can make it far too light.", "Coordinates of k are in the reciprocal axes of the conventional cell.", "The remaining notes are on the crystal's structure and ground state.", "Nearly all the compounds of Fr from which the hull is built are copies of like elements' compounds, so a missing competing phase is likelier than usual.", "The gap of a halide in r²SCAN is typically 25 to 35% too narrow, by our tests.", "With spin–orbit coupling a gap in r²SCAN is usually too narrow, so it needn't be nearer the real one than the gap without."], "structure": {"cell": {"a": 4.63, "c": 14.317}, "sites": [["Fr", "2a", 0, 0, 0], ["Rb", "2a", 0, 0, 0.2836], ["Hg", "2a", 0, 0, 0.6436], ["F", "2a", 0, 0, 0.4862], ["F", "2a", 0, 0, 0.7992], ["F", "4b", 0, 0.5, 0.1537]], "relaxed_in": "r²SCAN", "starting_structure": "a guess, made by putting other elements into another crystal's structure, with its cell estimated from like compounds, by learned potentials and a fit to DFT's volumes"}, "values": {"electron_mass_mₑ": 0.58, "electron_masses_by_direction_mₑ": {"in the ab plane": 0.56, "along c": 0.63}, "electron_density_of_states_mass_mₑ": 0.57, "effective_density_of_conduction_states_at_300_K_per_cm3": 1.1e+19, "conduction_bottom_at": "Γ", "distance_to_the_next_conduction_band_eV": 3.57, "hole_mass_mₑ": 1.3, "hole_masses_by_direction_mₑ": {"in the ab plane": 0.89, "along c": "over 50"}, "hole_density_of_states_mass_mₑ": 3.1, "effective_density_of_valence_states_at_300_K_per_cm3": 1.4e+20, "valence_top_at": "zone-boundary point k = (0.5, 0.5, 0)", "distance_to_the_next_valence_band_eV": 0.07}, "ground_state": {"method": "r²SCAN", "program": "dft", "energy_above_hull_meV_per_atom": 11, "magnetic_order": "none"}, "notes_on_the_results": {"notes": ["Holes, whose edge lies at the zone-boundary point k = (0.5, 0.5, 0): 0.89 mₑ in the ab plane and 2900 along c, with a harmonic mean of 1.33. Their density-of-states mass, with all bands and valleys, is 3.10 mₑ. At the edge's own wavevector, the next band lies 0.13 eV lower. Among the states within 0.1 eV of the edge, that vertical distance falls to about 0.07 eV."]}, "run_times": {"this_property": ["r²SCAN single point with band energies, 4 runs (7 atoms, 75 k-points): from 6 s (bands at 1 k-point) to 62 s (bands at 214 k-points) on 4 vCPUs (Intel Xeon), summing to 2.0 min.", "r²SCAN single point with band energies, 3 runs (7 atoms, 75 k-points): from 10 s (bands at 240 k-points) to 22 s (bands at 320 k-points) on 16 vCPUs (Intel Xeon), summing to 52 s.", "BoltzTraP2, band interpolation and Boltzmann transport (7 atoms, 3 bands, 529 irreducible k-points): 24 s on 4 vCPUs (AMD EPYC).", "Together these used 24 vCPU-minutes."]}}